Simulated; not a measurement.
{"formula": "LaBe3P3", "space_group": "Pnma", "property": "Bader charges", "method": {"name": "r²SCAN, with Bader's analysis of the density", "program": "our DFT code", "known_error": "In our tests on over 100 crystals, our DFT code's and VASP's mean charges of an element differed by 0.01 e in the median, and by about 0.3 e at most, in perchlorates, where our DFT code's match a calculation with all the electrons."}, "notes": ["Sites are numbered by element in the order of the structure's list, and are given only where an element's atoms differ by 0.05 e or more.", "A Bader charge is not an oxidation state: in a salt it's usually smaller, and in an alloy it also counts how the atoms share the space.", "Our own script averages the atoms' charges, and gives any maximum of the density on a bond between two like atoms of a non-metal or metalloid to those atoms.", "Electrons between the atoms, as in an electride, count as an atom's unless the density has a maximum there."], "caution": "The crystal's structure or ground state is in some doubt; see the notes after the results.", "values": {"mean_charges_e": {"La": 1.71, "Be": 1.6, "P": -2.17}, "charges_of_unlike_sites_e": {"P1": -2.25, "P2": -2.21, "P3": -2.06}, "mean_basin_volumes_Å3": {"La": 20.5, "Be": 2.4, "P": 28.9}}, "structure": {"cell": {"a": 11.456, "b": 3.734, "c": 10.706}, "sites": [["La", "4c", 0.1622, 0.25, 0.061], ["Be", "4c", 0.0512, 0.25, 0.7567], ["Be", "4c", 0.2067, 0.25, 0.3559], ["Be", "4c", 0.4364, 0.25, 0.9621], ["P", "4c", 0.1265, 0.25, 0.557], ["P", "4c", 0.361, 0.25, 0.7762], ["P", "4c", 0.4007, 0.25, 0.3565]], "relaxed_in": "r²SCAN", "starting_structure": "a guess, made by putting other elements into another crystal's structure, and relaxing or resizing it with learned potentials"}, "ground_state": {"method": "r²SCAN", "program": "our DFT code", "energy_above_hull_meV_per_atom": 0, "magnetic_order": "none"}, "notes_on_the_results": {"notes": ["The remaining notes are on the crystal's structure and ground state.", "The ground state's bands, in r²SCAN, touch or overlap only slightly, and that functional can close a real gap."]}, "run_times": {"this_property": ["Our DFT code, r²SCAN single point with Bader charges (28 atoms, 216 k-points): 20 s on 16 vCPUs (AMD EPYC)."]}}